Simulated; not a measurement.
{"series": "Wet etching by OH⁻, with 6 further water molecules: Ge(GeH₃)–GeH₃, with H or OH on the centre", "what_changes": "the number of OH groups on the centre", "about": "These values are gathered from the members' own records, and the series may have further members that aren't given here. A pair of members is compared in the methods that have both. The methods disagree on it if two put it in opposite orders, each by more than any stated margin, and it's otherwise too close to tell if one is within that margin. Signs are counted likewise. A percentage is null where the mean size is within the margin. Agreement between methods doesn't show that they're right.", "quantities": [{"quantity": "the free-energy barrier at 25 °C, in kJ/mol, as the largest rise from the separate reactants, their complex or an intermediate", "methods_and_checks": ["Each cluster is a free molecule, whose name gives the bond that breaks after a dash, or as atoms 1 and 2 of its SMILES, and one step's rate isn't a film's etch rate. The functionals' values are def2-TZVPD single points by PySCF 2.15.1, in SMD water unless another continuum is named, on B3LYP-D4's structures, which a learned potential proposed, and with B3LYP-D4's vibrations. Any CCSD(T) is Psi4 1.11's DLPNO, with MP2's correction to the basis limit and ωB97M-V's solvation. The separate reactants are the cluster alone, and the etchant with its waters, each at 1 mol/L but for water, which is pure. Every method's barrier is along the path whose top is the lowest found by ωB97M-V, though it may start from a minimum beside that path, and every method's highest free energy is on that same path, which needn't be the lowest by the other methods. These calculations missed their check against measurements. ωB97M-V's barriers are 13 kJ/mol (17%) off on average for molecules in water, and order 49 of 53 clearly different pairs rightly, but its differences are about as far off as the measured ones are large. Against films' etch rates it's 27 kJ/mol (30%) off for Si, Ge and their compounds, and 44 (54%) too low for metals' oxides. It orders only 24 of 35 clear pairs of films rightly, and wrongly makes nitride faster than silica in dilute HF, and Ge slower than Si in H₂O₂.", "Water's own path also runs in such a bath, so a barrier above water's doesn't mean that this etchant slows the step."], "members": [{"member": "GeH₂(GeH₃)–GeH₃", "note": "Direct.", "ωB97M-V": 115.7, "PBE0-D3(BJ)": 109.0, "r²SCAN-D4": 103.8, "LC-ωPBE-D3(BJ)": 126.6, "ωB97M-V in C-PCM": 110.4}, {"member": "Ge(GeH₃)(OH)₂–GeH₃", "note": "Associative.", "ωB97M-V": 72.7, "PBE0-D3(BJ)": 67.9, "r²SCAN-D4": 60.1, "LC-ωPBE-D3(BJ)": 84.0, "ωB97M-V in C-PCM": 59.5}], "agreement": {"margin": 4.0, "all methods": {"on_each_member's_sign": {"agree": 2, "disagree": 0}, "on_each_pair's_order": {"agree": 1, "disagree": 0}}, "PBE0-D3(BJ) against ωB97M-V": {"on_each_member's_sign": {"agree": 2, "disagree": 0}, "on_each_pair's_order": {"agree": 1, "disagree": 0}, "mean_difference": -5.75, "mean_absolute_difference_as_percent_of_the_mean_size": 6.1, "mean_absolute_difference_in_changes_between_members_as_percent_of_their_mean_size": 4.4}, "r²SCAN-D4 against ωB97M-V": {"on_each_member's_sign": {"agree": 2, "disagree": 0}, "on_each_pair's_order": {"agree": 1, "disagree": 0}, "mean_difference": -12.3, "mean_absolute_difference_as_percent_of_the_mean_size": 13.0, "mean_absolute_difference_in_changes_between_members_as_percent_of_their_mean_size": 1.6}, "LC-ωPBE-D3(BJ) against ωB97M-V": {"on_each_member's_sign": {"agree": 2, "disagree": 0}, "on_each_pair's_order": {"agree": 1, "disagree": 0}, "mean_difference": 11.1, "mean_absolute_difference_as_percent_of_the_mean_size": 11.8, "mean_absolute_difference_in_changes_between_members_as_percent_of_their_mean_size": 0.9}, "ωB97M-V in C-PCM against ωB97M-V": {"on_each_member's_sign": {"agree": 2, "disagree": 0}, "on_each_pair's_order": {"agree": 1, "disagree": 0}, "mean_difference": -9.25, "mean_absolute_difference_as_percent_of_the_mean_size": 9.8, "mean_absolute_difference_in_changes_between_members_as_percent_of_their_mean_size": 18.4}}}, {"quantity": "the path's highest free energy above the separate reactants at 25 °C, in kJ/mol", "methods_and_checks": ["Each cluster is a free molecule, whose name gives the bond that breaks after a dash, or as atoms 1 and 2 of its SMILES, and one step's rate isn't a film's etch rate. The functionals' values are def2-TZVPD single points by PySCF 2.15.1, in SMD water unless another continuum is named, on B3LYP-D4's structures, which a learned potential proposed, and with B3LYP-D4's vibrations. Any CCSD(T) is Psi4 1.11's DLPNO, with MP2's correction to the basis limit and ωB97M-V's solvation. The separate reactants are the cluster alone, and the etchant with its waters, each at 1 mol/L but for water, which is pure. Every method's barrier is along the path whose top is the lowest found by ωB97M-V, though it may start from a minimum beside that path, and every method's highest free energy is on that same path, which needn't be the lowest by the other methods. These calculations missed their check against measurements. ωB97M-V's barriers are 13 kJ/mol (17%) off on average for molecules in water, and order 49 of 53 clearly different pairs rightly, but its differences are about as far off as the measured ones are large. Against films' etch rates it's 27 kJ/mol (30%) off for Si, Ge and their compounds, and 44 (54%) too low for metals' oxides. It orders only 24 of 35 clear pairs of films rightly, and wrongly makes nitride faster than silica in dilute HF, and Ge slower than Si in H₂O₂.", "Water's own path also runs in such a bath, so a barrier above water's doesn't mean that this etchant slows the step."], "members": [{"member": "GeH₂(GeH₃)–GeH₃", "ωB97M-V": 115.7, "PBE0-D3(BJ)": 109.0, "r²SCAN-D4": 103.8, "LC-ωPBE-D3(BJ)": 126.6, "ωB97M-V in C-PCM": 110.4}, {"member": "Ge(GeH₃)(OH)₂–GeH₃", "ωB97M-V": 72.7, "PBE0-D3(BJ)": 67.9, "r²SCAN-D4": 57.5, "LC-ωPBE-D3(BJ)": 84.0, "ωB97M-V in C-PCM": 54.5}], "agreement": {"margin": 4.0, "all methods": {"on_each_member's_sign": {"agree": 2, "disagree": 0}, "on_each_pair's_order": {"agree": 1, "disagree": 0}}, "PBE0-D3(BJ) against ωB97M-V": {"on_each_member's_sign": {"agree": 2, "disagree": 0}, "on_each_pair's_order": {"agree": 1, "disagree": 0}, "mean_difference": -5.75, "mean_absolute_difference_as_percent_of_the_mean_size": 6.1, "mean_absolute_difference_in_changes_between_members_as_percent_of_their_mean_size": 4.4}, "r²SCAN-D4 against ωB97M-V": {"on_each_member's_sign": {"agree": 2, "disagree": 0}, "on_each_pair's_order": {"agree": 1, "disagree": 0}, "mean_difference": -13.6, "mean_absolute_difference_as_percent_of_the_mean_size": 14.4, "mean_absolute_difference_in_changes_between_members_as_percent_of_their_mean_size": 7.7}, "LC-ωPBE-D3(BJ) against ωB97M-V": {"on_each_member's_sign": {"agree": 2, "disagree": 0}, "on_each_pair's_order": {"agree": 1, "disagree": 0}, "mean_difference": 11.1, "mean_absolute_difference_as_percent_of_the_mean_size": 11.8, "mean_absolute_difference_in_changes_between_members_as_percent_of_their_mean_size": 0.9}, "ωB97M-V in C-PCM against ωB97M-V": {"on_each_member's_sign": {"agree": 2, "disagree": 0}, "on_each_pair's_order": {"agree": 1, "disagree": 0}, "mean_difference": -11.8, "mean_absolute_difference_as_percent_of_the_mean_size": 12.5, "mean_absolute_difference_in_changes_between_members_as_percent_of_their_mean_size": 30.0}}}]}